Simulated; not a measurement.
{"material": "I4₁/a NbO₂(100) on P6₃mc InN(10-10)", "family": "junctions of semiconductors and insulators", "design": {"substrate": "InN", "film": "NbO2", "fit": 1}, "method": "One abrupt interface between two stoichiometric slabs in vacuum, at 0 K, with the film strained to the substrate. Indices are on the axes of each space group's standard setting. Each crystal was relaxed beforehand in r²SCAN+rVV10 in VASP. The learned potential PET-MAD ranked its faces and endings, and with D3 chose the arrangement, and but for magnetic metals and some other magnets set the film's thinning and inner displacements and each slab's far face, which DFT holds as they are. r²SCAN+rVV10 in our DFT code (PAW, 480 eV, dipole correction) relaxed up to 6 Å on each side of the interface, and the same atoms of each slab alone, for up to three pairs of endings. The values are those of the pair with the highest work of separation less the cost of its two cuts, which is the potential's less what the bare slabs gain in DFT. Band edges are those of the unstrained bulk crystals in HSE06, plus any spin–orbit shift from r²SCAN in VASP, lined up by the atoms' potentials in each slab's middle, and followed to the interface along any field there.", "check_against_measurements": {"summary": "The valence offsets were compared with published measurements on 103 pairs, whatever face was measured, and the conduction offsets on 40, many of them derived from measured gaps. They were 0.91 and 0.93 eV off (root mean square). Half of the valence offsets were within 0.38 eV, but 19 missed by over 1 eV, and the worst by 3.9 eV. Sorted afterwards, those with a face that is said to be made neutral by a partly filled plane, or with a warning of a field, did no better than predicting no change, and those with a gap of over 6 eV were about 1.2 eV off. The work and the dipole are unchecked. About a fifth of the library was added after this comparison: most of its magnets, ordered alloys and semimetals, every crystal of over 24 atoms, and those with Pr, Nd or a noble gas.", "properties": {"valence offset": {"bar": "missed, with a mean error in a change of 0.92 eV, against a bar of 0.35 and 1.76 for predicting no change", "least_change_taken_as_resolved": "0.95 eV"}, "conduction offset": {"bar": "missed, with a mean error in a change of 0.70 eV, against a bar of 0.35 and 1.42 for predicting no change", "least_change_taken_as_resolved": "0.95 eV"}}}, "known_limit": "Our DFT code often warns that a k-mesh, which is shifted off Γ, lacks the crystal's symmetry. For 107 bulk crystals with that warning, the HSE06 gaps were within 0.1 eV of VASP's. Its effect on the slabs is untested.", "warnings": ["Only those faces of NbO₂ that have small cells were tried, so it may have one of lower energy.", "Nothing tests how far the two crystals would react in time, or whether this interface could be grown. Other faces, endings or oxygen contents can give very different values."], "caution": "Some of these results are doubtful; see the notes after them.", "substrate": {"formula": "InN", "space_group": "P6_3mc", "lattice_lengths_A": [3.54, 3.54, 5.723], "face": "(10-10)", "cells_in_the_ending": 1, "outer_planes_before_relaxing": "InN, InN at 1.0 Å", "on_the_relaxed_bare_face": "each element's outermost atom lies at a depth of 0.0 Å for N and 0.3 Å for In", "hse06_gap_eV": 0.68, "r2scan_rvv10_gap_without_spin_orbit_coupling_eV": 0.04, "spin_orbit_coupling_included": true, "bare_ionisation_energy_eV": 5.9, "bare_electron_affinity_eV": 5.21}, "film": {"formula": "NbO2", "space_group": "I4_1/a", "lattice_lengths_A": [13.685, 13.685, 5.986], "face": "(100)", "cells_in_the_ending": 1, "outer_planes_before_relaxing": "O₄, Nb₈O₈ at 1.5 Å, O₄ at 3.0 Å", "on_the_relaxed_bare_face": "each element's outermost atom lies at a depth of 0.0 Å for O and 1.2 Å for Nb", "note": "The lattice lengths are the unstrained crystal's, and the bare levels the strained film's.", "hse06_gap_eV": 1.52, "r2scan_rvv10_gap_without_spin_orbit_coupling_eV": 0.72, "spin_orbit_coupling_included": true, "bare_ionisation_energy_eV": 4.78, "bare_electron_affinity_eV": 3.27}, "fit": "1 cell of NbO₂(100) on 4 of InN(10-10), with [001] along [0001], in 81.0 Å² and 320 atoms; the film is strained by +3.5% and −4.4% in the plane and +1.3% along its normal", "values": {"valence_offset_eV": 0.37, "conduction_offset_eV": 1.2, "work_of_separation_J_per_m2": 1.3, "shortest_distance_across_A": 1.93, "interface_dipole_eV": -0.75, "alignment": "staggered (type II), with the lower conduction edge in InN and the higher valence edge in NbO₂"}, "standard_errors": {"work_of_separation_J_per_m2": 0.03, "valence_offset_eV": 0.21, "conduction_offset_eV": 0.21, "interface_dipole_eV": 0.21, "shortest_distance_across_A": 0.01}, "definitions": {"valence_offset_eV": "The film's valence edge less the substrate's.", "conduction_offset_eV": "The film's conduction edge less the substrate's.", "work_of_separation_J_per_m2": "The energy to part the interface into two relaxed slabs, with the film still strained.", "shortest_distance_across_A": "The shortest distance between an atom of the substrate and one of the film.", "interface_dipole_eV": "How far joining raises the film's levels against the substrate's, from where a common vacuum level puts them.", "standard_errors": "Rough allowances for tied endings, a field in a slab, charge in r²SCAN's bands or a semimetal's gap on the k-mesh. They aren't statistical, and leave out the method's own error."}, "search": ["the learned potential PET-MAD, with D3's dispersion, relaxed 32 placings of 2 pairs of endings, and has a work of separation of 1.16 J/m² for this one", "InN ends, before relaxing and in one cell of its face, in InN, InN at 1.0 Å", "NbO₂ ends, before relaxing and in one cell of its face, in O₄, Nb₈O₈ at 1.5 Å, O₄ at 3.0 Å"], "other_endings": ["in the same DFT with NbO₂ ending in another arrangement of the same planes, which ranks 0.05 J/m² behind: valence offset +0.51 eV, conduction offset +1.34 eV, dipole −0.61 eV and work of separation 1.24 J/m², with a bare ionisation energy of 4.78 eV for NbO₂ and Nb–N nearest across (its joined cell's furthest atom, of Nb, moved 0.77 Å; less sure, for charge in r²SCAN's own bands and states deep in a bare slab's gap)", "another pair of endings ties with the first, in this ranking or in the potential's alone, so its values could have come first"], "bonding": "shortest distance across 1.93 Å (Nb–N, the film's atom first); contacts within 1.17 times their covalent radii and 0.7 Å of both atoms' shortest: Nb–N 2.5 per nm² at 1.93 Å, O–In 2.5 per nm² at 2.18 Å, Nb–In 2.5 per nm² at 2.90–2.92 Å", "structure": {"cell_A": [[0.0, 5.723, 0.0], [-14.162, 0.0, 0.0], [0.0, 0.0, 64.8]], "symbols": "In N In N In N In N In N In N In N In N In N In N In N In N In N In N In N In N In N In N In N In N In N In N In N In N In N In N In N In N In N In N In N In N In N In N In N In N In N In N In N In N In N In N In N In N In N In N In N In N In N In N In N In N In N In N In N In N In N In N In N In N In N In N In N In N O O O O Nb Nb O O Nb Nb O O Nb Nb O O O O Nb Nb O O O O O O O O Nb Nb O O O O Nb Nb O O Nb Nb O O Nb Nb O O O O O O O O Nb Nb O O Nb Nb O O Nb Nb O O O O Nb Nb O O O O O O O O Nb Nb O O O O Nb Nb O O Nb Nb O O Nb Nb O O O O O O O O Nb Nb Nb Nb O O O O Nb Nb O O O O Nb Nb O O O O O O O O Nb Nb O O O O Nb Nb O O Nb Nb O O Nb Nb O O O O O O O O Nb Nb O O Nb Nb O O Nb Nb O O O O Nb Nb O O O O O O O O Nb Nb O O O O Nb Nb O O Nb Nb O O Nb Nb O O O O", "substrate_atoms": 128, "positions_from_the_learned_potential_A": [[-8.85, 5.55, 7.1], [-8.85, 3.54, 6.81], [-10.62, 2.88, 7.74], [-10.62, 0.72, 7.82], [-7.08, 5.71, 9.93], [-7.08, 3.56, 9.86], [-8.85, 2.89, 10.88], [-8.85, 0.71, 10.89], [-8.85, 0.01, 12.93], [-8.85, 3.57, 12.93], [-10.62, 2.87, 13.95], [-10.62, 0.7, 13.95], [-7.08, 0.01, 16.0], [-7.08, 3.57, 16.0], [-8.85, 2.87, 17.02], [-8.85, 0.7, 17.02], [-8.85, 0.01, 19.06], [-8.85, 3.57, 19.06], [-10.62, 2.87, 20.09], [-10.62, 0.7, 20.09], [-7.08, 0.01, 22.13], [-7.08, 3.57, 22.13], [-8.85, 2.87, 23.15], [-8.85, 0.7, 23.15], [-8.84, 0.03, 25.23], [-8.84, 3.57, 25.22], [-10.65, 2.87, 26.18], [-10.68, 0.71, 26.2], [-7.03, 0.02, 28.28], [-6.97, 3.6, 28.25], [-8.85, 2.89, 28.93], [-8.84, 0.86, 28.77], [-5.31, 5.55, 7.1], [-5.31, 3.54, 6.81], [-7.08, 2.88, 7.74], [-7.08, 0.72, 7.82], [-3.54, 5.71, 9.93], [-3.54, 3.56, 9.86], [-5.31, 2.89, 10.88], [-5.31, 0.71, 10.89], [-5.31, 0.01, 12.93], [-5.31, 3.57, 12.93], [-7.08, 2.87, 13.95], [-7.08, 0.7, 13.95], [-3.54, 0.01, 16.0], [-3.54, 3.57, 16.0], [-5.31, 2.87, 17.02], [-5.31, 0.7, 17.02], [-5.31, 0.01, 19.06], [-5.31, 3.57, 19.06], [-7.08, 2.87, 20.09], [-7.08, 0.7, 20.09], [-3.54, 0.01, 22.13], [-3.54, 3.57, 22.13], [-5.31, 2.87, 23.15], [-5.31, 0.7, 23.15], [-5.31, 5.72, 25.16], [-5.31, 3.57, 25.17], [-7.05, 2.86, 26.19], [-7.02, 0.7, 26.22], [-3.58, 0.02, 28.28], [-3.64, 3.59, 28.25], [-5.31, 3.1, 29.55], [-5.3, 0.42, 29.78], [-1.77, 5.55, 7.1], [-1.77, 3.54, 6.81], [-3.54, 2.88, 7.74], [-3.54, 0.72, 7.82], [-0.0, 5.71, 9.93], [-0.0, 3.56, 9.86], [-1.77, 2.89, 10.88], [-1.77, 0.71, 10.89], [-1.77, 0.01, 12.93], [-1.77, 3.57, 12.93], [-3.54, 2.87, 13.95], [-3.54, 0.7, 13.95], [-0.0, 0.01, 16.0], [-0.0, 3.57, 16.0], [-1.77, 2.87, 17.02], [-1.77, 0.7, 17.02], [-1.77, 0.01, 19.06], [-1.77, 3.57, 19.06], [-3.54, 2.87, 20.09], [-3.54, 0.7, 20.09], [-0.0, 0.01, 22.13], [-0.0, 3.57, 22.13], [-1.77, 2.87, 23.15], [-1.77, 0.7, 23.15], [-1.78, 0.03, 25.23], [-1.77, 3.57, 25.22], [-3.57, 2.86, 26.2], [-3.6, 0.7, 26.22], [-14.13, 0.04, 28.25], [-14.06, 3.62, 28.24], [-1.77, 2.89, 28.95], [-1.77, 0.86, 28.77], [-12.39, 5.55, 7.1], [-12.39, 3.54, 6.81], [-0.0, 2.88, 7.74], [-0.0, 0.72, 7.82], [-10.62, 5.71, 9.93], [-10.62, 3.56, 9.86], [-12.39, 2.89, 10.88], [-12.39, 0.71, 10.89], [-12.39, 0.01, 12.93], [-12.39, 3.57, 12.93], [-14.16, 2.87, 13.95], [-14.16, 0.7, 13.95], [-10.62, 0.01, 16.0], [-10.62, 3.57, 16.0], [-12.39, 2.87, 17.02], [-12.39, 0.7, 17.02], [-12.39, 0.01, 19.06], [-12.39, 3.57, 19.06], [-14.16, 2.87, 20.09], [-14.16, 0.7, 20.09], [-10.62, 0.01, 22.13], [-10.62, 3.57, 22.13], [-12.39, 2.87, 23.15], [-12.39, 0.7, 23.15], [-12.39, 0.0, 25.15], [-12.39, 3.57, 25.17], [-14.13, 2.87, 26.19], [-14.11, 0.71, 26.2], [-10.65, 0.04, 28.25], [-10.72, 3.62, 28.24], [-12.39, 3.11, 29.5], [-12.39, 0.6, 29.67], [-12.43, 3.34, 57.98], [-5.35, 3.31, 57.99], [-12.42, 0.44, 57.98], [-5.34, 0.48, 57.98], [-8.88, 3.5, 56.5], [-1.8, 3.13, 56.5], [-7.53, 1.88, 56.85], [-0.45, 4.75, 56.84], [-12.68, 4.75, 56.7], [-5.6, 1.9, 56.72], [-3.15, 4.76, 56.87], [-10.23, 1.88, 56.87], [-12.18, 1.89, 56.81], [-5.1, 4.75, 56.8], [-3.29, 1.84, 56.88], [-10.37, 4.79, 56.87], [-7.4, 4.8, 56.91], [-0.32, 1.84, 56.91], [-1.8, 0.59, 56.33], [-8.88, 0.33, 56.33], [-12.41, 0.48, 55.32], [-5.34, 0.45, 55.32], [-12.42, 3.3, 55.33], [-5.33, 3.34, 55.34], [-8.85, 3.23, 54.67], [-1.77, 3.41, 54.67], [-8.86, 0.46, 54.5], [-1.79, 0.46, 54.5], [-5.32, 0.32, 53.18], [-12.4, 0.61, 53.18], [-13.99, 1.89, 53.18], [-6.91, 4.75, 53.18], [-3.74, 4.75, 53.17], [-10.82, 1.89, 53.17], [-8.95, 4.59, 53.07], [-1.87, 2.05, 53.07], [-3.89, 1.91, 53.21], [-10.97, 4.74, 53.21], [-8.75, 2.02, 53.05], [-1.67, 4.63, 53.05], [-13.82, 4.75, 53.21], [-6.74, 1.9, 53.21], [-12.4, 3.22, 52.99], [-5.32, 3.43, 52.98], [-8.85, 0.46, 51.7], [-1.8, 0.45, 51.7], [-8.86, 3.27, 51.54], [-1.78, 3.36, 51.55], [-5.35, 0.52, 51.19], [-12.43, 0.43, 51.19], [-5.36, 3.34, 51.03], [-12.43, 3.35, 51.04], [-1.83, 0.64, 49.76], [-8.9, 0.34, 49.76], [-0.36, 4.78, 49.65], [-7.44, 1.9, 49.64], [-5.5, 1.79, 49.62], [-12.59, 4.89, 49.62], [-10.36, 1.9, 49.64], [-3.29, 4.78, 49.65], [-5.25, 4.91, 49.63], [-12.31, 1.76, 49.63], [-10.47, 4.75, 49.64], [-3.4, 1.93, 49.64], [-0.22, 1.92, 49.64], [-7.31, 4.75, 49.64], [-8.91, 3.49, 49.54], [-1.82, 3.22, 49.54], [-5.34, 3.33, 48.22], [-12.43, 3.35, 48.22], [-5.33, 0.52, 48.06], [-12.44, 0.44, 48.06], [-1.79, 0.41, 47.75], [-8.85, 0.49, 47.74], [-1.79, 3.33, 47.58], [-8.87, 3.31, 47.58], [-12.39, 3.18, 46.27], [-5.32, 3.44, 46.27], [-6.91, 4.73, 46.17], [-13.98, 1.91, 46.17], [-10.82, 1.9, 46.17], [-3.74, 4.72, 46.17], [-1.89, 1.75, 46.18], [-8.99, 4.89, 46.18], [-10.94, 4.76, 46.16], [-3.84, 1.87, 46.16], [-1.64, 4.88, 46.18], [-8.71, 1.77, 46.18], [-6.77, 1.88, 46.16], [-13.86, 4.76, 46.17], [-5.3, 0.29, 46.05], [-12.4, 0.61, 46.04], [-1.77, 3.32, 44.77], [-8.88, 3.31, 44.77], [-1.78, 0.41, 44.61], [-8.86, 0.5, 44.62], [-12.43, 3.38, 44.26], [-5.34, 3.29, 44.26], [-12.44, 0.47, 44.1], [-5.35, 0.48, 44.11], [-8.92, 3.51, 42.83], [-1.82, 3.2, 42.83], [-12.58, 4.65, 42.69], [-5.51, 2.03, 42.69], [-7.44, 1.92, 42.72], [-0.36, 4.76, 42.71], [-3.28, 4.76, 42.71], [-10.37, 1.92, 42.72], [-12.33, 2.05, 42.7], [-5.23, 4.62, 42.7], [-3.39, 1.89, 42.7], [-10.48, 4.79, 42.71], [-7.3, 4.79, 42.71], [-0.23, 1.89, 42.71], [-1.83, 0.63, 42.61], [-8.9, 0.36, 42.61], [-12.42, 0.47, 41.29], [-5.35, 0.49, 41.29], [-12.41, 3.38, 41.13], [-5.36, 3.3, 41.13], [-8.88, 3.28, 40.82], [-1.77, 3.36, 40.81], [-8.87, 0.46, 40.65], [-1.79, 0.45, 40.65], [-5.31, 0.32, 39.34], [-12.4, 0.58, 39.34], [-13.99, 1.86, 39.24], [-6.9, 4.77, 39.24], [-3.74, 4.76, 39.24], [-10.82, 1.86, 39.23], [-8.97, 4.61, 39.25], [-1.91, 2.03, 39.25], [-3.86, 1.9, 39.23], [-10.92, 4.73, 39.23], [-8.72, 2.02, 39.25], [-1.63, 4.63, 39.25], [-13.85, 4.74, 39.23], [-6.78, 1.89, 39.24], [-12.38, 3.16, 39.12], [-5.32, 3.47, 39.11], [-8.85, 0.46, 37.84], [-1.8, 0.45, 37.84], [-8.86, 3.27, 37.68], [-1.78, 3.36, 37.69], [-5.35, 0.52, 37.33], [-12.43, 0.43, 37.33], [-5.36, 3.34, 37.17], [-12.43, 3.35, 37.18], [-1.83, 0.59, 35.9], [-8.91, 0.35, 35.92], [-0.38, 4.77, 35.79], [-7.46, 1.91, 35.71], [-5.51, 1.77, 35.71], [-12.61, 4.89, 35.74], [-10.35, 1.9, 35.75], [-3.27, 4.76, 35.76], [-5.24, 4.93, 35.74], [-12.31, 1.73, 35.74], [-10.47, 4.76, 35.78], [-3.4, 1.91, 35.74], [-0.24, 1.9, 35.77], [-7.32, 4.76, 35.76], [-8.91, 3.5, 35.77], [-1.83, 3.17, 35.76], [-5.36, 3.35, 34.36], [-12.44, 3.33, 34.39], [-5.35, 0.47, 34.2], [-12.43, 0.45, 34.23], [-1.75, 0.4, 33.79], [-8.9, 0.42, 33.78], [-1.68, 3.43, 33.75], [-8.94, 3.38, 33.73], [-12.4, 3.16, 32.45], [-5.32, 3.61, 32.43], [-6.89, 4.81, 32.2], [-13.92, 1.91, 32.31], [-10.89, 1.91, 32.33], [-3.76, 4.8, 32.22], [-2.06, 1.9, 32.51], [-9.14, 4.78, 32.25], [-11.07, 4.8, 32.1], [-3.94, 1.93, 32.33], [-1.5, 4.79, 32.25], [-8.58, 1.88, 32.47], [-6.7, 1.92, 32.28], [-13.73, 4.8, 32.09], [-5.32, 0.36, 31.7], [-12.4, 0.69, 31.59], [-1.79, 3.29, 31.08], [-8.87, 3.28, 31.07], [-1.77, 0.55, 31.18], [-8.91, 0.54, 31.16]], "relaxed_positions_A": [[-8.85, 5.55, 7.1], [-8.85, 3.54, 6.81], [-10.62, 2.88, 7.74], [-10.62, 0.72, 7.82], [-7.08, 5.71, 9.93], [-7.08, 3.56, 9.86], [-8.85, 2.89, 10.88], [-8.85, 0.71, 10.89], [-8.85, 0.01, 12.93], [-8.85, 3.57, 12.93], [-10.62, 2.87, 13.95], [-10.62, 0.7, 13.95], [-7.08, 0.01, 16.0], [-7.08, 3.57, 16.0], [-8.85, 2.87, 17.02], [-8.85, 0.7, 17.02], [-8.85, 0.01, 19.06], [-8.85, 3.57, 19.06], [-10.62, 2.87, 20.09], [-10.62, 0.7, 20.09], [-7.08, 0.01, 22.13], [-7.08, 3.57, 22.13], [-8.85, 2.87, 23.15], [-8.85, 0.7, 23.15], [-8.85, 0.03, 25.24], [-8.85, 3.57, 25.21], [-10.66, 2.88, 26.19], [-10.68, 0.71, 26.21], [-7.04, 0.02, 28.29], [-6.99, 3.59, 28.24], [-8.86, 2.89, 28.96], [-8.86, 0.84, 28.82], [-5.31, 5.55, 7.1], [-5.31, 3.54, 6.81], [-7.08, 2.88, 7.74], [-7.08, 0.72, 7.82], [-3.54, 5.71, 9.93], [-3.54, 3.56, 9.86], [-5.31, 2.89, 10.88], [-5.31, 0.71, 10.89], [-5.31, 0.01, 12.93], [-5.31, 3.57, 12.93], [-7.08, 2.87, 13.95], [-7.08, 0.7, 13.95], [-3.54, 0.01, 16.0], [-3.54, 3.57, 16.0], [-5.31, 2.87, 17.02], [-5.31, 0.7, 17.02], [-5.31, 0.01, 19.06], [-5.31, 3.57, 19.06], [-7.08, 2.87, 20.09], [-7.08, 0.7, 20.09], [-3.54, 0.01, 22.13], [-3.54, 3.57, 22.13], [-5.31, 2.87, 23.15], [-5.31, 0.7, 23.15], [-5.31, 5.72, 25.17], [-5.31, 3.57, 25.17], [-7.05, 2.87, 26.2], [-7.03, 0.7, 26.22], [-3.6, 0.02, 28.29], [-3.65, 3.59, 28.24], [-5.32, 3.07, 29.56], [-5.32, 0.54, 29.69], [-1.77, 5.55, 7.1], [-1.77, 3.54, 6.81], [-3.54, 2.88, 7.74], [-3.54, 0.72, 7.82], [-0.0, 5.71, 9.93], [-0.0, 3.56, 9.86], [-1.77, 2.89, 10.88], [-1.77, 0.71, 10.89], [-1.77, 0.01, 12.93], [-1.77, 3.57, 12.93], [-3.54, 2.87, 13.95], [-3.54, 0.7, 13.95], [0.0, 0.01, 16.0], [0.0, 3.57, 16.0], [-1.77, 2.87, 17.02], [-1.77, 0.7, 17.02], [-1.77, 0.01, 19.06], [-1.77, 3.57, 19.06], [-3.54, 2.87, 20.09], [-3.54, 0.7, 20.09], [0.0, 0.01, 22.13], [0.0, 3.57, 22.13], [-1.77, 2.87, 23.15], [-1.77, 0.7, 23.15], [-1.78, 0.03, 25.23], [-1.78, 3.57, 25.21], [-3.58, 2.87, 26.2], [-3.6, 0.7, 26.23], [-14.12, 0.03, 28.27], [-14.07, 3.61, 28.23], [-1.77, 2.89, 28.96], [-1.78, 0.84, 28.83], [-12.39, 5.55, 7.1], [-12.39, 3.54, 6.81], [0.0, 2.88, 7.74], [-0.0, 0.72, 7.82], [-10.62, 5.71, 9.93], [-10.62, 3.56, 9.86], [-12.39, 2.89, 10.88], [-12.39, 0.71, 10.89], [-12.39, 0.01, 12.93], [-12.39, 3.57, 12.93], [-14.16, 2.87, 13.95], [-14.16, 0.7, 13.95], [-10.62, 0.01, 16.0], [-10.62, 3.57, 16.0], [-12.39, 2.87, 17.02], [-12.39, 0.7, 17.02], [-12.39, 0.01, 19.06], [-12.39, 3.57, 19.06], [-14.16, 2.87, 20.09], [-14.16, 0.7, 20.09], [-10.62, 0.01, 22.13], [-10.62, 3.57, 22.13], [-12.39, 2.87, 23.15], [-12.39, 0.7, 23.15], [-12.4, 0.0, 25.16], [-12.4, 3.58, 25.17], [-14.14, 2.88, 26.19], [-14.12, 0.71, 26.21], [-10.68, 0.03, 28.27], [-10.73, 3.61, 28.23], [-12.4, 3.1, 29.54], [-12.4, 0.58, 29.63], [-12.41, 3.33, 58.0], [-5.33, 3.3, 58.0], [-12.4, 0.43, 57.99], [-5.32, 0.47, 57.99], [-8.86, 3.5, 56.52], [-1.78, 3.12, 56.52], [-7.52, 1.87, 56.86], [-0.43, 4.74, 56.85], [-12.66, 4.74, 56.72], [-5.58, 1.89, 56.73], [-3.13, 4.75, 56.88], [-10.21, 1.87, 56.88], [-12.16, 1.88, 56.82], [-5.08, 4.74, 56.82], [-3.27, 1.84, 56.89], [-10.36, 4.78, 56.88], [-7.38, 4.79, 56.92], [-0.3, 1.83, 56.92], [-1.78, 0.58, 56.35], [-8.87, 0.32, 56.35], [-12.4, 0.47, 55.33], [-5.33, 0.44, 55.33], [-12.4, 3.29, 55.34], [-5.31, 3.33, 55.35], [-8.83, 3.23, 54.68], [-1.76, 3.4, 54.68], [-8.85, 0.45, 54.52], [-1.77, 0.45, 54.52], [-5.3, 0.31, 53.2], [-12.38, 0.6, 53.19], [-13.97, 1.88, 53.19], [-6.89, 4.74, 53.2], [-3.72, 4.74, 53.19], [-10.8, 1.88, 53.19], [-8.93, 4.58, 53.08], [-1.85, 2.04, 53.09], [-3.87, 1.9, 53.22], [-10.95, 4.73, 53.22], [-8.73, 2.01, 53.07], [-1.65, 4.62, 53.07], [-13.81, 4.74, 53.22], [-6.72, 1.89, 53.23], [-12.38, 3.21, 53.0], [-5.3, 3.43, 52.99], [-8.84, 0.45, 51.72], [-1.78, 0.44, 51.71], [-8.84, 3.27, 51.56], [-1.76, 3.35, 51.56], [-5.33, 0.51, 51.21], [-12.41, 0.42, 51.2], [-5.34, 3.33, 51.05], [-12.41, 3.34, 51.05], [-1.82, 0.64, 49.77], [-8.88, 0.33, 49.78], [-0.35, 4.77, 49.66], [-7.42, 1.89, 49.65], [-5.48, 1.78, 49.64], [-12.58, 4.88, 49.64], [-10.34, 1.89, 49.66], [-3.28, 4.77, 49.67], [-5.23, 4.9, 49.64], [-12.29, 1.75, 49.64], [-10.46, 4.74, 49.65], [-3.38, 1.92, 49.66], [-0.21, 1.92, 49.66], [-7.29, 4.74, 49.65], [-8.89, 3.48, 49.55], [-1.8, 3.21, 49.55], [-5.32, 3.33, 48.24], [-12.41, 3.34, 48.23], [-5.32, 0.51, 48.07], [-12.42, 0.43, 48.08], [-1.78, 0.4, 47.76], [-8.84, 0.49, 47.76], [-1.77, 3.32, 47.6], [-8.85, 3.3, 47.6], [-12.37, 3.17, 46.28], [-5.3, 3.43, 46.28], [-6.89, 4.72, 46.18], [-13.97, 1.9, 46.18], [-10.8, 1.89, 46.19], [-3.72, 4.71, 46.18], [-1.88, 1.74, 46.2], [-8.97, 4.88, 46.19], [-10.92, 4.75, 46.18], [-3.83, 1.86, 46.17], [-1.62, 4.87, 46.2], [-8.69, 1.76, 46.2], [-6.75, 1.87, 46.18], [-13.84, 4.75, 46.18], [-5.29, 0.29, 46.07], [-12.39, 0.6, 46.06], [-1.76, 3.31, 44.79], [-8.86, 3.3, 44.78], [-1.76, 0.4, 44.63], [-8.84, 0.49, 44.63], [-12.41, 3.38, 44.28], [-5.33, 3.28, 44.27], [-12.42, 0.46, 44.12], [-5.33, 0.48, 44.12], [-8.9, 3.5, 42.84], [-1.8, 3.19, 42.85], [-12.57, 4.64, 42.71], [-5.5, 2.02, 42.71], [-7.43, 1.91, 42.73], [-0.34, 4.76, 42.72], [-3.26, 4.75, 42.73], [-10.36, 1.91, 42.74], [-12.31, 2.04, 42.71], [-5.21, 4.62, 42.71], [-3.38, 1.88, 42.72], [-10.46, 4.79, 42.72], [-7.29, 4.78, 42.73], [-0.21, 1.88, 42.72], [-1.81, 0.62, 42.62], [-8.88, 0.35, 42.62], [-12.4, 0.46, 41.31], [-5.33, 0.48, 41.3], [-12.4, 3.37, 41.14], [-5.34, 3.29, 41.15], [-8.86, 3.27, 40.83], [-1.75, 3.35, 40.83], [-8.85, 0.46, 40.67], [-1.77, 0.44, 40.67], [-5.29, 0.31, 39.35], [-12.38, 0.57, 39.35], [-13.97, 1.86, 39.25], [-6.89, 4.76, 39.25], [-3.72, 4.75, 39.26], [-10.8, 1.85, 39.25], [-8.96, 4.6, 39.27], [-1.89, 2.02, 39.26], [-3.84, 1.89, 39.25], [-10.91, 4.72, 39.24], [-8.7, 2.01, 39.27], [-1.61, 4.62, 39.27], [-13.84, 4.73, 39.25], [-6.76, 1.89, 39.25], [-12.37, 3.15, 39.14], [-5.3, 3.46, 39.13], [-8.84, 0.45, 37.86], [-1.78, 0.44, 37.85], [-8.84, 3.27, 37.7], [-1.76, 3.35, 37.7], [-5.33, 0.51, 37.35], [-12.41, 0.42, 37.34], [-5.34, 3.33, 37.19], [-12.41, 3.34, 37.19], [-1.78, 0.58, 35.93], [-8.86, 0.36, 35.94], [-0.35, 4.75, 35.76], [-7.44, 1.91, 35.71], [-5.48, 1.75, 35.74], [-12.57, 4.9, 35.75], [-10.29, 1.91, 35.77], [-3.22, 4.74, 35.78], [-5.17, 4.9, 35.77], [-12.25, 1.76, 35.77], [-10.42, 4.77, 35.78], [-3.35, 1.89, 35.75], [-0.22, 1.89, 35.77], [-7.3, 4.76, 35.77], [-8.87, 3.49, 35.76], [-1.78, 3.17, 35.76], [-5.3, 3.32, 34.39], [-12.38, 3.34, 34.41], [-5.33, 0.44, 34.23], [-12.41, 0.48, 34.26], [-1.77, 0.44, 33.8], [-8.89, 0.43, 33.79], [-1.77, 3.35, 33.74], [-8.91, 3.34, 33.73], [-12.42, 3.07, 32.44], [-5.33, 3.62, 32.43], [-6.87, 4.82, 32.23], [-13.94, 1.85, 32.29], [-10.89, 1.85, 32.29], [-3.8, 4.82, 32.23], [-2.09, 1.86, 32.42], [-9.18, 4.78, 32.31], [-11.05, 4.77, 32.17], [-3.95, 1.9, 32.28], [-1.5, 4.79, 32.32], [-8.58, 1.85, 32.44], [-6.71, 1.9, 32.28], [-13.78, 4.77, 32.17], [-5.33, 0.37, 31.61], [-12.41, 0.62, 31.56], [-1.8, 3.31, 31.09], [-8.87, 3.29, 31.1], [-1.79, 0.5, 31.14], [-8.88, 0.5, 31.14]], "largest_force_eV_per_A": 0.072}, "notes_on_the_results": {"warnings": ["r²SCAN all but closes InN's gap, so its edges are less sure.", "Alone, the slab of NbO₂ has states deep in its gap, as a face that isn't fully reconstructed does. Its bare levels, the dipole and the work may therefore be far from a real surface's, and so may the line-up where the crystals hardly bond.", "In r²SCAN's narrower gaps the two crystals' bands overlap, so charge that passes between them may make the offsets too small."]}, "run_times": ["structure search with the learned potential PET-MAD and D3 (320 atoms): 922 s on 16 vCPUs (AMD EPYC).", "r²SCAN+rVV10 potentials and edges of a bulk crystal in our DFT code, 2 runs (4 to 48 atoms): 4 to 22 s each on 16 vCPUs (AMD EPYC).", "HSE06 band edges of a bulk crystal in our DFT code (4 atoms): 6 s on 16 vCPUs (AMD EPYC).", "HSE06 band edges of a bulk crystal in our DFT code (48 atoms): 22 s on 60 vCPUs (AMD EPYC).", "r²SCAN+rVV10 relaxation of a slab in our DFT code, 2 runs (320 atoms): 1,107 to 2,504 s each on 60 vCPUs (AMD EPYC).", "r²SCAN+rVV10 single point of a slab in our DFT code, 2 runs (320 atoms): 240 to 274 s each on 60 vCPUs (AMD EPYC).", "r²SCAN+rVV10 relaxation of a slab in our DFT code, 3 runs (128 to 192 atoms): 176 to 1,283 s each on 16 vCPUs (AMD EPYC).", "r²SCAN+rVV10 single point of a slab in our DFT code, 3 runs (128 to 192 atoms): 64 to 335 s each on 16 vCPUs (AMD EPYC, Intel Xeon)."]}